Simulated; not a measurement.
{"series": "Diffusion of S in place of Si, with one Si vacancy, along grain boundaries of NiSi2 (fluorite)", "what_changes": "the boundary", "about": "These values are gathered from the members' own records, and the series may have further members that aren't given here. A pair of members is compared in the methods that have both. The methods disagree on it if two put it in opposite orders, each by more than any stated margin, and it's otherwise too close to tell if one is within that margin. Signs are counted likewise. A percentage is null where the mean size is within the margin. Agreement between methods doesn't show that they're right.", "quantities": [{"quantity": "migration barrier in the easiest direction, in eV", "methods_and_checks": ["r²SCAN forms and saddles in the DFT code, from a learned potential's search, with the other methods as single points on those structures, scaled to their own lattices. They're at 0 K, with one defect in a small periodic cell. Each migration barrier counts from the lowest state in its own cell, so a boundary that binds the mover can have a higher one than the crystal and still carry more. A migration barrier leaves out the cost of forming the defect. Antisites weren't sought beside a guest, while one of the host's own defects stands for any small group that was found with that atom less or more. Too few measurements could be compared to pass or fail our migration barriers in conducting compounds. The mean error of r²SCAN was 1.56 eV for 3 loosely measured activation energies of guests in films of TiN (205% of their size, with all of ours too high). Such measurements disagree widely, and a film may have open gaps between its grains. "], "members": [{"member": "Σ3 (111)[1-10] symmetric tilt boundary", "r²SCAN": 1.85, "PBEsol": 1.68, "RPBE": 1.42}, {"member": "Σ11 (113)[1-10] symmetric tilt boundary", "r²SCAN": 1.76, "PBEsol": 1.64, "RPBE": 1.53}, {"member": "Σ5 (310)[001] symmetric tilt boundary", "note": "At the boundary a lone Si vacancy's lowest form has antisites in r²SCAN. Those weren't sought systematically beside the guest, so the pair may be only metastable, and its values don't compare with that vacancy's.", "r²SCAN": 1.71, "PBEsol": 1.56, "RPBE": 1.43}, {"member": "Σ5 (210)[001] symmetric tilt boundary", "r²SCAN": 1.38, "PBEsol": 1.39, "RPBE": 1.21}], "agreement": {"margin": 0.05, "all methods": {"on_each_member's_sign": {"agree": 4, "disagree": 0}, "on_each_pair's_order": {"agree": 3, "disagree": 1, "too_close_to_tell": 2}}, "PBEsol against r²SCAN": {"on_each_member's_sign": {"agree": 4, "disagree": 0}, "on_each_pair's_order": {"agree": 4, "disagree": 0, "too_close_to_tell": 2}, "mean_difference": -0.108, "mean_absolute_difference_as_percent_of_the_mean_size": 6.7, "mean_absolute_difference_in_changes_between_members_as_percent_of_their_mean_size": 39.0}, "RPBE against r²SCAN": {"on_each_member's_sign": {"agree": 4, "disagree": 0}, "on_each_pair's_order": {"agree": 3, "disagree": 1, "too_close_to_tell": 2}, "mean_difference": -0.278, "mean_absolute_difference_as_percent_of_the_mean_size": 16.6, "mean_absolute_difference_in_changes_between_members_as_percent_of_their_mean_size": 56.8}}}, {"quantity": "segregation energy of the lowest state, in eV (negative where it's bound)", "methods_and_checks": ["r²SCAN forms and saddles in the DFT code, from a learned potential's search, with the other methods as single points on those structures, scaled to their own lattices. They're at 0 K, with one defect in a small periodic cell. Each migration barrier counts from the lowest state in its own cell, so a boundary that binds the mover can have a higher one than the crystal and still carry more. A migration barrier leaves out the cost of forming the defect. Antisites weren't sought beside a guest, while one of the host's own defects stands for any small group that was found with that atom less or more. Too few measurements could be compared to pass or fail our migration barriers in conducting compounds. The mean error of r²SCAN was 1.56 eV for 3 loosely measured activation energies of guests in films of TiN (205% of their size, with all of ours too high). Such measurements disagree widely, and a film may have open gaps between its grains. "], "members": [{"member": "Σ3 (111)[1-10] symmetric tilt boundary", "r²SCAN": -0.1, "PBEsol": -0.12, "RPBE": -0.3}, {"member": "Σ11 (113)[1-10] symmetric tilt boundary", "r²SCAN": -1.37, "PBEsol": -1.21, "RPBE": -1.33}, {"member": "Σ5 (310)[001] symmetric tilt boundary", "note": "At the boundary a lone Si vacancy's lowest form has antisites in r²SCAN. Those weren't sought systematically beside the guest, so the pair may be only metastable, and its values don't compare with that vacancy's."}, {"member": "Σ5 (210)[001] symmetric tilt boundary", "r²SCAN": -0.99, "RPBE": -0.92}]}, {"quantity": "migration barrier in the easiest direction less the perfect crystal's, in eV", "methods_and_checks": ["r²SCAN forms and saddles in the DFT code, from a learned potential's search, with the other methods as single points on those structures, scaled to their own lattices. They're at 0 K, with one defect in a small periodic cell. Each migration barrier counts from the lowest state in its own cell, so a boundary that binds the mover can have a higher one than the crystal and still carry more. A migration barrier leaves out the cost of forming the defect. Antisites weren't sought beside a guest, while one of the host's own defects stands for any small group that was found with that atom less or more. Too few measurements could be compared to pass or fail our migration barriers in conducting compounds. The mean error of r²SCAN was 1.56 eV for 3 loosely measured activation energies of guests in films of TiN (205% of their size, with all of ours too high). Such measurements disagree widely, and a film may have open gaps between its grains. "], "members": [{"member": "Σ3 (111)[1-10] symmetric tilt boundary", "r²SCAN": 0.29, "PBEsol": 0.28, "RPBE": 0.06}, {"member": "Σ11 (113)[1-10] symmetric tilt boundary", "r²SCAN": 0.2, "PBEsol": 0.24, "RPBE": 0.16}, {"member": "Σ5 (310)[001] symmetric tilt boundary", "note": "At the boundary a lone Si vacancy's lowest form has antisites in r²SCAN. Those weren't sought systematically beside the guest, so the pair may be only metastable, and its values don't compare with that vacancy's.", "r²SCAN": 0.15, "PBEsol": 0.16, "RPBE": 0.07}, {"member": "Σ5 (210)[001] symmetric tilt boundary", "r²SCAN": -0.18, "PBEsol": -0.01, "RPBE": -0.15}], "agreement": {"margin": 0.05, "all methods": {"on_each_member's_sign": {"agree": 3, "disagree": 0, "too_close_to_tell": 1}, "on_each_pair's_order": {"agree": 3, "disagree": 1, "too_close_to_tell": 2}}, "PBEsol against r²SCAN": {"on_each_member's_sign": {"agree": 3, "disagree": 0, "too_close_to_tell": 1}, "on_each_pair's_order": {"agree": 4, "disagree": 0, "too_close_to_tell": 2}, "mean_difference": 0.0525, "mean_absolute_difference_as_percent_of_the_mean_size": 28.0, "mean_absolute_difference_in_changes_between_members_as_percent_of_their_mean_size": 39.0}, "RPBE against r²SCAN": {"on_each_member's_sign": {"agree": 4, "disagree": 0}, "on_each_pair's_order": {"agree": 3, "disagree": 1, "too_close_to_tell": 2}, "mean_difference": -0.08, "mean_absolute_difference_as_percent_of_the_mean_size": 46.3, "mean_absolute_difference_in_changes_between_members_as_percent_of_their_mean_size": 56.2}}}, {"quantity": "activation energy of that mover's dilute flux in the easiest direction less the perfect crystal's, in eV (with the segregation energy counted)", "methods_and_checks": ["r²SCAN forms and saddles in the DFT code, from a learned potential's search, with the other methods as single points on those structures, scaled to their own lattices. They're at 0 K, with one defect in a small periodic cell. Each migration barrier counts from the lowest state in its own cell, so a boundary that binds the mover can have a higher one than the crystal and still carry more. A migration barrier leaves out the cost of forming the defect. Antisites weren't sought beside a guest, while one of the host's own defects stands for any small group that was found with that atom less or more. Too few measurements could be compared to pass or fail our migration barriers in conducting compounds. The mean error of r²SCAN was 1.56 eV for 3 loosely measured activation energies of guests in films of TiN (205% of their size, with all of ours too high). Such measurements disagree widely, and a film may have open gaps between its grains. "], "members": [{"member": "Σ3 (111)[1-10] symmetric tilt boundary", "r²SCAN": 0.2, "PBEsol": 0.16, "RPBE": -0.24}, {"member": "Σ11 (113)[1-10] symmetric tilt boundary", "r²SCAN": -1.18, "PBEsol": -0.98, "RPBE": -1.16}, {"member": "Σ5 (310)[001] symmetric tilt boundary", "note": "At the boundary a lone Si vacancy's lowest form has antisites in r²SCAN. Those weren't sought systematically beside the guest, so the pair may be only metastable, and its values don't compare with that vacancy's."}, {"member": "Σ5 (210)[001] symmetric tilt boundary", "r²SCAN": -1.17, "RPBE": -1.07}]}]}